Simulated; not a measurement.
{"formula": "Ba4MgRe2O12", "space_group": "R3m", "property": "effective masses", "method": {"name": "r²SCAN without spin–orbit coupling or phonons, as the bare bands' conductivity masses, averaged over each edge's carriers at 300 K", "program": "The DFT code and BoltzTraP2 26.3.1", "known_error": "We have no test on bands as narrow as its holes', whose masses depend strongly on the functional, and whose real carriers often hop as small polarons, while in our tests the electrons' masses of 12 semiconductors were 8% off HSE06's."}, "notes": ["A carrier's mass is the harmonic mean over directions.", "The distance to the next band is the least at one k-point, among the states within 0.1 eV of the edge.", "A density-of-states mass gives the effective density of states at 300 K, and can lie under the conductivity mass where a band isn't parabolic.", "Spin–orbit coupling on its heavy atoms can change the masses markedly.", "Coordinates of k are in the reciprocal axes of the conventional cell.", "The remaining notes are on the crystal's structure and ground state.", "The gap in r²SCAN is typically 20 to 30% too narrow, by our tests."], "structure": {"cell": {"a": 5.776, "c": 28.231}, "sites": [["Ba", "3a", 0, 0, 0], ["Ba", "3a", 0, 0, 0.1587], ["Ba", "3a", 0, 0, 0.413], ["Ba", "3a", 0, 0, 0.5718], ["Mg", "3a", 0, 0, 0.8751], ["Re", "3a", 0, 0, 0.2849], ["Re", "3a", 0, 0, 0.7771], ["O", "9b", 0.1523, 0.8477, 0.3196], ["O", "9b", 0.1571, 0.8429, 0.7448], ["O", "9b", 0.1773, 0.8227, 0.91], ["O", "9b", 0.1835, 0.8165, 0.488]], "relaxed_in": "r²SCAN", "starting_structure": "a guess, made by putting other elements into another crystal's structure, and relaxing or resizing it with learned potentials"}, "values": {"electron_mass_mₑ": 2.3, "electron_masses_by_direction_mₑ": {"in the ab plane": 1.8, "along c": 4.8}, "electron_density_of_states_mass_mₑ": 5.3, "effective_density_of_conduction_states_at_300_K_per_cm3": 3.1e+20, "conduction_bottom_at": "zone-boundary point k = (0, 0.5, 1)", "distance_to_the_next_conduction_band_eV": 0.03, "hole_mass_mₑ": 5.4, "hole_masses_by_direction_mₑ": {"in the ab plane": 3.9, "along c": 27}, "hole_density_of_states_mass_mₑ": 4.5, "effective_density_of_valence_states_at_300_K_per_cm3": 2.4e+20, "valence_top_at": "Γ", "distance_to_the_next_valence_band_eV": 0.08}, "ground_state": {"method": "r²SCAN", "program": "dft", "energy_above_hull_meV_per_atom": 0, "magnetic_order": "none"}, "run_times": {"this_property": ["r²SCAN single point with band energies (19 atoms, 32 k-points, bands at 28 k-points): 21 s on 4 vCPUs (AMD EPYC).", "r²SCAN single point with band energies, 4 runs (19 atoms, 32 k-points): from 15 s (bands at 70 k-points) to 48 s (bands at 320 k-points) on 16 vCPUs, summing to 2.1 min.", "BoltzTraP2, band interpolation and Boltzmann transport (19 atoms, 12 bands, 238 irreducible k-points): 6 s on 4 vCPUs (AMD EPYC).", "Together these used 36 vCPU-minutes."]}}